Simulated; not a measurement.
{"formula": "CaSi6N8", "space_group": "Imm2", "property": "elastic stiffness", "method": {"name": "r²SCAN, from the stresses under small strains with the atoms relaxed, at 0 K", "program": "dft", "known_error": "In our tests of r²SCAN on semiconductors and insulators without moments, the bulk modulus was typically 6% from the measured one (167 crystals), and the shear modulus 4%, mostly too high (57)."}, "notes": ["The remaining notes are on the crystal's structure and ground state.", "The gap in r²SCAN is typically 20 to 30% too narrow, by our tests."], "caution": "Some of these results are doubtful; see the notes after them.", "structure": {"cell": {"a": 7.905, "b": 9.228, "c": 4.811}, "sites": [["Ca", "2a", 0, 0, 0], ["Si", "4d", 0, 0.3723, 0.4397], ["Si", "8e", 0.2025, 0.3386, 0.9307], ["N", "4c", 0.2112, 0, 0.3553], ["N", "4d", 0, 0.3154, 0.7854], ["N", "8e", 0.1803, 0.3016, 0.2839]], "relaxed_in": "r²SCAN", "starting_structure": "a guess, made by putting other elements into another crystal's structure, and relaxing or resizing it with learned potentials"}, "values": {"bulk_modulus_GPa": null, "shear_modulus_GPa": null, "young_modulus_GPa": null, "poisson_ratio": null, "elastically_stable": null, "elastic_constants_GPa": null, "density_g_per_cm3": 3.03}, "ground_state": {"method": "r²SCAN", "program": "dft", "energy_above_hull_meV_per_atom": 43, "magnetic_order": "none"}, "notes_on_the_results": {"notes": ["A strain of about 1% moves atoms by up to 0.23 Å, too far for the stresses to be taken as linear in it, so there are no reliable elastic constants. The crystal is very soft along that motion, or unstable. Atoms of the site Ca move furthest, one of them roughly along [011], under the strain ε₁ = +1%, ε₄ = +1.5% (x along a and y in the plane of a and b).", "A linear fit to the stresses all the same gives, in GPa, C₁₁ = 212, C₁₂ = 72.9, C₁₃ = 10.9, C₂₂ = 288, C₂₃ = 62.5, C₃₃ = 345, C₄₄ = 70.9, C₅₅ = 104, C₆₆ = 89.5 (atoms relaxed under strains of about 1%, x along a and y in the plane of a and b). Hill's mean of those gives a bulk modulus of 123 GPa and a shear modulus of 96.3 GPa. These numbers may be far off, and don't count as results."]}, "run_times": {"this_property": ["r²SCAN relaxation in a fixed cell for the elastic constants, 6 runs (15 atoms, 96 k-points): from 14 s (6 steps) to 19 s (9 steps) on 16 vCPUs (AMD EPYC), summing to 96 s."]}}